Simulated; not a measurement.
{"formula": "FrAg4Cl7", "space_group": "Immm", "property": "Bader charges", "method": {"name": "r²SCAN+rVV10, with Bader's analysis of the density", "program": "our DFT code", "known_error": "In our tests on over 100 crystals, our DFT code's and VASP's mean charges of an element differed by 0.01 e in the median, and by about 0.3 e at most, in perchlorates, where our DFT code's match a calculation with all the electrons."}, "notes": ["Sites are numbered by element in the order of the structure's list, and are given only where an element's atoms differ by 0.05 e or more.", "A Bader charge is not an oxidation state: in a salt it's usually smaller, and in an alloy it also counts how the atoms share the space.", "Our own script averages the atoms' charges, and gives any maximum of the density on a bond between two like atoms of a non-metal or metalloid to those atoms.", "Electrons between the atoms, as in an electride, count as an atom's unless the density has a maximum there.", "The values leave out spin–orbit coupling.", "The remaining notes are on the crystal's structure and ground state.", "Nearly all the compounds of Fr from which the hull is built are copies of like elements' compounds, so a missing competing phase is likelier than usual.", "Without a U, r²SCAN+rVV10 can turn an insulating oxide or halide with moments into a metal.", "r²SCAN+rVV10 can give a metal moments that are too large, or that the real one lacks, and can choose the wrong order."], "caution": "The crystal's structure or ground state is in some doubt; see the notes after the results.", "structure": {"cell": {"a": 5.266, "b": 5.59, "c": 20.183}, "sites": [["Fr", "2a", 0, 0, 0], ["Ag", "4i", 0, 0, 0.3785], ["Ag", "4j", 0.5, 0, 0.2486], ["Cl", "2c", 0.5, 0.5, 0], ["Cl", "4i", 0, 0, 0.2521], ["Cl", "4j", 0.5, 0, 0.1239], ["Cl", "4j", 0.5, 0, 0.3754]], "relaxed_in": "r²SCAN+rVV10", "starting_structure": "a guess, made by putting other elements into another crystal's structure, with its cell estimated from like compounds, by learned potentials and a fit to DFT's volumes"}, "values": {"mean_charges_e": {"Fr": 0.9, "Ag": 0.74, "Cl": -0.55}, "charges_of_unlike_sites_e": {"Cl1": -0.55, "Cl2": -0.53, "Cl3": -0.59, "Cl4": -0.55}, "mean_basin_volumes_Å3": {"Fr": 41.1, "Ag": 17.1, "Cl": 26.8}}, "ground_state": {"method": "r²SCAN+rVV10", "program": "our DFT code", "energy_above_hull_meV_per_atom": 11, "magnetic_order": "ferromagnetic", "kind_of_order_is_decided_in_this_method": false}, "notes_on_the_results": {"notes": ["The remaining notes are on the crystal's structure and ground state.", "The magnetic order is undecided, since the lowest states are too close to rank with confidence."]}, "run_times": {"this_property": ["Our DFT code, r²SCAN+rVV10 single point with Bader charges (12 atoms, 320 k-points, spin-polarised): 91 s on 16 vCPUs (Intel Xeon)."]}}